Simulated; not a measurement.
{"material": "Pmc2₁ InGaN₂(010) [wurtzite (10-10)] on R-3 MnTiO₃(01-12)", "family": "junctions of semiconductors and insulators", "design": {"substrate": "MnTiO3", "film": "InGaN2", "fit": 1}, "method": "One abrupt interface between two stoichiometric slabs in vacuum, at 0 K, with the film strained to the substrate. Indices are on the axes of each space group's standard setting. Each crystal was relaxed beforehand in r²SCAN+rVV10 in VASP. The learned potential PET-MAD ranked its faces and endings, and with D3 chose the arrangement, and but for magnetic metals and some other magnets set the film's thinning and inner displacements and each slab's far face, which DFT holds as they are. r²SCAN+rVV10 in our DFT code (PAW, 480 eV, dipole correction) relaxed up to 6 Å on each side of the interface, and the same atoms of each slab alone, for up to three pairs of endings. The values are those of the pair with the highest work of separation less the cost of its two cuts, which is the potential's less what the bare slabs gain in DFT. Band edges are those of the unstrained bulk crystals in HSE06, plus any spin–orbit shift from r²SCAN in VASP, lined up by the atoms' potentials in each slab's middle, and followed to the interface along any field there.", "check_against_measurements": {"summary": "The valence offsets were compared with published measurements on 103 pairs, whatever face was measured, and the conduction offsets on 40, many of them derived from measured gaps. They were 0.91 and 0.93 eV off (root mean square). Half of the valence offsets were within 0.38 eV, but 19 missed by over 1 eV, and the worst by 3.9 eV. Sorted afterwards, those with a face that is said to be made neutral by a partly filled plane, or with a warning of a field, did no better than predicting no change, and those with a gap of over 6 eV were about 1.2 eV off. The work and the dipole are unchecked. About a fifth of the library was added after this comparison: most of its magnets, ordered alloys and semimetals, every crystal of over 24 atoms, and those with Pr, Nd or a noble gas.", "properties": {"valence offset": {"bar": "missed, with a mean error in a change of 0.92 eV, against a bar of 0.35 and 1.76 for predicting no change", "least_change_taken_as_resolved": "0.95 eV"}, "conduction offset": {"bar": "missed, with a mean error in a change of 0.70 eV, against a bar of 0.35 and 1.42 for predicting no change", "least_change_taken_as_resolved": "0.95 eV"}}}, "known_limit": "Our DFT code often warns that a k-mesh, which is shifted off Γ, lacks the crystal's symmetry. For 107 bulk crystals with that warning, the HSE06 gaps were within 0.1 eV of VASP's. Its effect on the slabs is untested.", "warnings": ["HSE06 can miss a magnet's gap by over 1 eV. It makes those of iron(III)'s and chromium(III)'s oxides too wide, and those of manganese(II)'s compounds too narrow.", "Under this face, InGaN₂'s ordered cell has planes with unlike shares of In and Ga, where a random alloy's are alike. So its bare levels and the values belong to this ordering and ending, and needn't be the alloy's.", "InGaN₂ is a small ordered cell, which stands for a crystal whose mixed atoms are usually disordered. Its gap and band edges may differ from a random one's by a few tenths of an eV.", "Nothing tests how far the two crystals would react in time, or whether this interface could be grown. Other faces, endings or oxygen contents can give very different values."], "substrate": {"formula": "MnTiO3", "space_group": "R-3", "lattice_lengths_A": [5.113, 5.113, 14.144], "face": "(01-12)", "cells_in_the_ending": 1, "outer_planes_before_relaxing": "O₂, MnTi at 0.4 Å, O₂ at 1.2 Å, MnTiO at 2.1 Å", "on_the_relaxed_bare_face": "each element's outermost atom lies at a depth of 0.0 Å for O, 0.4 Å for Mn and 0.6 Å for Ti", "space_group_note": "The group is that without the spins. The cell was relaxed in a magnetic order of lower symmetry.", "hse06_gap_eV": 3.36, "r2scan_rvv10_gap_without_spin_orbit_coupling_eV": 1.86, "spin_orbit_coupling_included": false, "bare_ionisation_energy_eV": 6.0, "bare_electron_affinity_eV": 2.64}, "film": {"formula": "InGaN2", "space_group": "Pmc2_1", "lattice_lengths_A": [3.341, 5.848, 5.45], "face": "(010)", "cells_in_the_ending": 1, "outer_planes_before_relaxing": "GaN, InN at 1.0 Å", "on_the_relaxed_bare_face": "each element's outermost atom lies at a depth of 0.0 Å for N, 0.3 Å for Ga and 0.9 Å for In", "note": "The lattice lengths are the unstrained crystal's, and the bare levels the strained film's.", "hse06_gap_eV": 1.59, "r2scan_rvv10_gap_without_spin_orbit_coupling_eV": 0.82, "spin_orbit_coupling_included": true, "bare_ionisation_energy_eV": 6.46, "bare_electron_affinity_eV": 4.86}, "fit": "3 cells of InGaN₂(010) on 2 of MnTiO₃(01-12), with [001] along [01-1-1], in 56.9 Å² and 196 atoms; the film is strained by +2.1% and +2.0% in the plane and −1.4% along its normal", "values": {"valence_offset_eV": -0.22, "conduction_offset_eV": -1.99, "work_of_separation_J_per_m2": 1.41, "shortest_distance_across_A": 1.88, "interface_dipole_eV": 0.24, "alignment": "staggered (type II), with the lower conduction edge in InGaN₂ and the higher valence edge in MnTiO₃"}, "standard_errors": {"work_of_separation_J_per_m2": 0.01, "valence_offset_eV": 0.12, "conduction_offset_eV": 0.12, "interface_dipole_eV": 0.18, "shortest_distance_across_A": 0.1}, "definitions": {"valence_offset_eV": "The film's valence edge less the substrate's.", "conduction_offset_eV": "The film's conduction edge less the substrate's.", "work_of_separation_J_per_m2": "The energy to part the interface into two relaxed slabs, with the film still strained.", "shortest_distance_across_A": "The shortest distance between an atom of the substrate and one of the film.", "interface_dipole_eV": "How far joining raises the film's levels against the substrate's, from where a common vacuum level puts them.", "standard_errors": "Rough allowances for tied endings, a field in a slab, charge in r²SCAN's bands or a semimetal's gap on the k-mesh. They aren't statistical, and leave out the method's own error."}, "search": ["the learned potential PET-MAD, with D3's dispersion, relaxed 32 placings of 2 pairs of endings, and has a work of separation of 1.32 J/m² for this one", "MnTiO₃ ends, before relaxing and in one cell of its face, in O₂, MnTi at 0.4 Å, O₂ at 1.2 Å, MnTiO at 2.1 Å", "InGaN₂ ends, before relaxing and in one cell of its face, in GaN, InN at 1.0 Å", "InGaN₂'s indices are on its ordered cell's axes, and its (010) is the (10-10) face of its parent wurtzite", "the potential has no spin, and was given Mg in place of Mn"], "other_endings": ["in the same DFT with InGaN₂ ending in InN, GaN at 1.0 Å, GaN at 2.8 Å, which ranks 0.01 J/m² behind: valence offset +0.01 eV, conduction offset −1.75 eV, dipole −0.12 eV and work of separation 1.40 J/m², with a bare ionisation energy of 5.87 eV for InGaN₂ and N–Ti nearest across (its joined cell's furthest atom, of Mn, moved 0.37 Å)", "another pair of endings ties with the first, in this ranking or in the potential's alone, so its values could have come first"], "bonding": "shortest distance across 1.88 Å (Ga–O, the film's atom first); contacts within 1.17 times their covalent radii and 0.7 Å of both atoms' shortest: Ga–O 3.5 per nm² at 1.88–1.94 Å, N–Ti 3.5 per nm² at 2.05–2.12 Å, Ga–Mn 1.8 per nm² at 2.80 Å", "magnetism": ["bulk MnTiO₃ is antiferromagnetic, with 4.4 µB on Mn, which came lowest from 8 collinear starts in VASP's r²SCAN before it was relaxed, though another nearly ties with it; longer and non-collinear orders weren't tried, and the real crystal's may differ", "in our DFT code's spheres, which differ from VASP's, its magnetic atoms nearest the interface have 3.8 to 3.9 µB on Mn, against 3.9 µB on Mn at the bare face; inside the slab they have 4.0 µB on Mn", "MnTiO₃'s cells are counted as magnetic ones, and its slab's moments needn't cancel", "with spins started as in the bulk, the joined cell has 0.0 µB, and its parts 0.0"], "moments_of_the_structures_atoms_bohr_magnetons": [0.01, -0.01, -3.88, -0.08, 0.01, 0.01, -0.02, 3.96, 0.0, -0.02, -0.0, 0.0, -3.93, -0.02, 0.0, -0.0, 0.01, 4.03, -0.0, 0.0, -0.0, 0.0, -4.04, -0.02, 0.0, -0.0, 0.01, 4.04, -0.01, 0.0, -0.0, 0.0, -4.0, -0.02, 0.0, -0.0, 0.01, 4.02, -0.0, 0.01, 0.02, 0.01, -3.97, 0.01, 0.0, 0.0, 0.05, 3.88, 0.01, 0.01, 0.01, -0.01, -3.88, -0.08, 0.01, 0.01, -0.02, 3.96, 0.0, -0.02, -0.0, 0.0, -3.93, -0.02, 0.0, -0.0, 0.01, 4.03, -0.0, 0.0, -0.0, 0.0, -4.04, -0.02, 0.0, -0.0, 0.01, 4.04, -0.0, 0.0, -0.0, 0.0, -4.03, -0.02, 0.0, -0.0, 0.01, 4.02, 0.0, 0.01, 0.02, 0.0, -4.06, -0.01, -0.0, 0.0, 0.07, 3.84, 0.01, 0.01, -0.0, -0.0, -0.0, -0.0, -0.0, -0.0, -0.0, -0.0, -0.0, -0.0, -0.0, -0.0, -0.0, -0.0, -0.0, -0.0, 0.0, -0.0, 0.0, 0.0, -0.0, 0.0, 0.0, 0.0, 0.0, 0.0, 0.0, 0.0, 0.0, 0.02, 0.0, 0.0, -0.0, -0.0, -0.0, -0.0, -0.0, -0.0, -0.0, -0.0, -0.0, -0.0, -0.0, -0.0, -0.0, -0.0, -0.0, -0.0, 0.0, -0.0, 0.0, 0.0, 0.0, 0.0, 0.0, 0.0, 0.0, 0.0, 0.0, 0.0, 0.0, 0.02, -0.0, -0.0, -0.0, -0.0, -0.0, -0.0, -0.0, -0.0, -0.0, -0.0, -0.0, -0.0, -0.0, -0.0, -0.0, -0.0, -0.0, -0.0, 0.0, -0.0, 0.0, 0.0, -0.0, 0.0, 0.0, 0.0, 0.0, -0.0, 0.0, 0.0, 0.0, 0.02, 0.0, 0.02], "structure": {"cell_A": [[0.0, 5.563, 0.0], [-10.226, 0.0, 0.0], [0.0, 0.0, 53.76]], "symbols": "O O Mn Ti O O Ti Mn O O O O Mn Ti O O Ti Mn O O O O Mn Ti O O Ti Mn O O O O Mn Ti O O Ti Mn O O O O Mn Ti O O Ti Mn O O O O Mn Ti O O Ti Mn O O O O Mn Ti O O Ti Mn O O O O Mn Ti O O Ti Mn O O O O Mn Ti O O Ti Mn O O O O Mn Ti O O Ti Mn O O N Ga N In In N Ga N N Ga N In In N Ga N N Ga N In In N Ga N N Ga N In In N Ga N N Ga N In In N Ga N N Ga N In In N Ga N N Ga N In In N Ga N N Ga N In In N Ga N N Ga N In In N Ga N N Ga N In In N Ga N N Ga N In In N Ga N N Ga N In In N Ga N", "substrate_atoms": 100, "positions_from_the_learned_potential_A": [[-0.75, 4.11, 6.91], [-1.63, 1.23, 7.0], [-2.43, 3.13, 7.32], [-5.33, 0.19, 7.42], [-4.04, 1.78, 7.86], [-3.52, 4.75, 8.0], [-2.69, 0.68, 8.71], [-5.06, 3.32, 8.73], [-0.88, 5.51, 9.12], [-1.84, 2.63, 9.21], [-3.28, 0.79, 10.48], [-4.24, 3.55, 10.6], [-5.12, 5.55, 10.93], [-2.55, 2.76, 10.9], [-1.56, 4.17, 11.59], [-1.0, 1.63, 11.7], [-5.11, 3.06, 12.41], [-2.56, 0.21, 12.46], [-3.43, 2.26, 12.7], [-4.43, 4.98, 12.87], [-0.68, 3.17, 14.17], [-1.68, 0.33, 14.34], [-2.56, 2.38, 14.59], [-5.11, 5.09, 14.63], [-4.11, 0.96, 15.34], [-3.56, 3.98, 15.46], [-2.56, 5.41, 16.17], [-5.11, 2.56, 16.21], [-0.88, 4.61, 16.45], [-1.88, 1.76, 16.63], [-3.24, 5.52, 17.92], [-4.24, 2.68, 18.09], [-5.11, 4.72, 18.34], [-2.56, 1.88, 18.38], [-1.55, 3.32, 19.04], [-0.99, 0.75, 19.16], [-5.12, 2.15, 19.83], [-2.54, 4.93, 19.87], [-3.43, 1.36, 20.16], [-4.4, 4.12, 20.24], [-0.72, 2.29, 21.56], [-1.68, 5.08, 21.73], [-2.58, 1.47, 22.0], [-5.13, 4.28, 21.94], [-4.16, 0.12, 22.69], [-3.6, 3.08, 22.78], [-2.57, 4.51, 23.52], [-5.15, 1.76, 23.27], [-1.01, 3.64, 23.72], [-2.01, 0.93, 23.95], [-5.86, 4.11, 6.91], [-6.74, 1.23, 7.0], [-7.54, 3.13, 7.32], [-0.22, 0.19, 7.42], [-9.16, 1.78, 7.86], [-8.64, 4.75, 8.0], [-7.8, 0.68, 8.71], [-10.17, 3.32, 8.73], [-5.99, 5.51, 9.12], [-6.96, 2.63, 9.21], [-8.39, 0.79, 10.48], [-9.36, 3.55, 10.6], [-0.0, 5.55, 10.93], [-7.67, 2.76, 10.9], [-6.67, 4.17, 11.59], [-6.11, 1.63, 11.7], [0.0, 3.06, 12.41], [-7.67, 0.21, 12.46], [-8.55, 2.26, 12.7], [-9.55, 4.98, 12.87], [-5.79, 3.17, 14.17], [-6.79, 0.33, 14.34], [-7.67, 2.38, 14.59], [0.0, 5.09, 14.63], [-9.23, 0.96, 15.34], [-8.67, 3.98, 15.46], [-7.67, 5.41, 16.17], [0.0, 2.56, 16.21], [-5.99, 4.61, 16.45], [-6.99, 1.76, 16.63], [-8.35, 5.52, 17.92], [-9.35, 2.68, 18.09], [0.0, 4.72, 18.34], [-7.67, 1.88, 18.38], [-6.68, 3.32, 19.03], [-6.12, 0.72, 19.15], [-10.22, 2.18, 19.88], [-7.69, 4.94, 19.89], [-8.54, 1.39, 20.2], [-9.52, 4.14, 20.36], [-5.89, 2.28, 21.48], [-6.84, 5.04, 21.76], [-7.75, 1.52, 22.1], [-10.19, 4.34, 22.11], [-9.28, 0.2, 22.87], [-8.7, 3.17, 23.05], [-7.45, 4.54, 23.66], [-0.2, 1.8, 23.41], [-5.94, 3.58, 23.61], [-6.86, 0.93, 23.89], [-3.19, 1.85, 46.85], [-3.2, 3.63, 46.55], [-1.49, 4.41, 46.02], [-1.49, 1.02, 46.0], [-1.49, 3.74, 43.86], [-1.49, 1.56, 43.84], [-3.2, 1.0, 42.98], [-3.2, 4.59, 42.89], [-3.2, 1.8, 41.19], [-3.2, 3.77, 41.11], [-1.49, 4.36, 40.23], [-1.49, 0.99, 40.16], [-1.49, 3.77, 38.15], [-1.49, 1.58, 38.07], [-3.2, 0.99, 37.2], [-3.2, 4.58, 37.12], [-3.2, 1.8, 35.43], [-3.2, 3.77, 35.34], [-1.49, 4.36, 34.47], [-1.49, 0.99, 34.4], [-1.49, 3.77, 32.38], [-1.49, 1.58, 32.31], [-3.2, 0.99, 31.43], [-3.2, 4.58, 31.35], [-3.25, 1.8, 29.65], [-3.23, 3.78, 29.55], [-1.53, 4.34, 28.73], [-1.52, 0.96, 28.74], [-1.52, 3.78, 26.61], [-1.47, 1.63, 26.66], [-2.97, 0.91, 25.62], [-3.18, 4.55, 25.49], [-6.6, 1.85, 46.85], [-6.61, 3.63, 46.55], [-4.9, 4.41, 46.02], [-4.9, 1.02, 46.0], [-4.9, 3.74, 43.86], [-4.9, 1.56, 43.84], [-6.6, 1.0, 42.98], [-6.61, 4.59, 42.89], [-6.6, 1.8, 41.19], [-6.6, 3.77, 41.11], [-4.9, 4.36, 40.23], [-4.9, 0.99, 40.16], [-4.9, 3.77, 38.15], [-4.9, 1.58, 38.07], [-6.6, 0.99, 37.2], [-6.6, 4.58, 37.12], [-6.6, 1.8, 35.43], [-6.6, 3.77, 35.34], [-4.9, 4.36, 34.47], [-4.9, 0.99, 34.4], [-4.9, 3.77, 32.38], [-4.9, 1.58, 32.31], [-6.6, 0.99, 31.43], [-6.6, 4.58, 31.35], [-6.54, 1.8, 29.64], [-6.55, 3.77, 29.58], [-4.9, 4.34, 28.57], [-4.87, 0.98, 28.5], [-4.96, 3.78, 26.37], [-4.83, 1.58, 26.27], [-6.68, 0.92, 25.75], [-6.82, 4.59, 25.72], [-10.01, 1.85, 46.85], [-10.02, 3.63, 46.55], [-8.31, 4.41, 46.02], [-8.31, 1.02, 46.0], [-8.31, 3.74, 43.86], [-8.31, 1.56, 43.84], [-10.01, 1.0, 42.98], [-10.01, 4.59, 42.89], [-10.01, 1.8, 41.19], [-10.01, 3.77, 41.11], [-8.31, 4.36, 40.23], [-8.31, 0.99, 40.16], [-8.31, 3.77, 38.15], [-8.31, 1.58, 38.07], [-10.01, 0.99, 37.2], [-10.01, 4.58, 37.12], [-10.01, 1.8, 35.43], [-10.01, 3.77, 35.34], [-8.31, 4.36, 34.47], [-8.31, 0.99, 34.4], [-8.31, 3.77, 32.38], [-8.31, 1.58, 32.31], [-10.01, 0.99, 31.43], [-10.01, 4.58, 31.35], [-10.01, 1.8, 29.67], [-10.04, 3.77, 29.6], [-8.3, 4.34, 28.85], [-8.27, 0.95, 28.75], [-8.35, 3.74, 26.8], [-8.29, 1.62, 26.65], [-9.99, 0.85, 26.23], [-9.99, 4.65, 25.96]], "relaxed_positions_A": [[-0.75, 4.11, 6.91], [-1.63, 1.23, 7.0], [-2.43, 3.13, 7.32], [-5.33, 0.19, 7.42], [-4.04, 1.78, 7.86], [-3.52, 4.75, 8.0], [-2.69, 0.68, 8.71], [-5.06, 3.32, 8.73], [-0.88, 5.51, 9.12], [-1.84, 2.63, 9.21], [-3.28, 0.79, 10.48], [-4.24, 3.55, 10.6], [-5.12, 5.55, 10.93], [-2.55, 2.76, 10.9], [-1.56, 4.17, 11.59], [-1.0, 1.63, 11.7], [-5.11, 3.06, 12.41], [-2.56, 0.21, 12.46], [-3.43, 2.26, 12.7], [-4.43, 4.98, 12.87], [-0.68, 3.17, 14.17], [-1.68, 0.33, 14.34], [-2.56, 2.38, 14.59], [-5.11, 5.09, 14.63], [-4.11, 0.96, 15.34], [-3.56, 3.98, 15.46], [-2.56, 5.41, 16.17], [-5.11, 2.56, 16.21], [-0.88, 4.61, 16.45], [-1.88, 1.76, 16.63], [-3.24, 5.52, 17.92], [-4.24, 2.68, 18.09], [-5.11, 4.72, 18.34], [-2.56, 1.88, 18.38], [-1.55, 3.31, 19.08], [-0.99, 0.78, 19.19], [-5.12, 2.17, 19.84], [-2.53, 4.9, 19.95], [-3.44, 1.38, 20.17], [-4.42, 4.1, 20.29], [-0.66, 2.29, 21.64], [-1.65, 5.06, 21.82], [-2.55, 1.5, 22.02], [-5.14, 4.23, 22.02], [-4.16, 0.07, 22.75], [-3.58, 3.11, 22.83], [-2.59, 4.52, 23.61], [-5.1, 1.72, 23.39], [-1.02, 3.61, 23.8], [-2.07, 0.92, 24.04], [-5.86, 4.11, 6.91], [-6.74, 1.23, 7.0], [-7.54, 3.13, 7.32], [-0.22, 0.19, 7.42], [-9.16, 1.78, 7.86], [-8.64, 4.75, 8.0], [-7.8, 0.68, 8.71], [-10.17, 3.32, 8.73], [-5.99, 5.51, 9.12], [-6.96, 2.63, 9.21], [-8.39, 0.79, 10.48], [-9.36, 3.55, 10.6], [-0.0, 5.55, 10.93], [-7.67, 2.76, 10.9], [-6.67, 4.17, 11.59], [-6.11, 1.63, 11.7], [0.0, 3.06, 12.41], [-7.67, 0.21, 12.46], [-8.55, 2.26, 12.7], [-9.55, 4.98, 12.87], [-5.79, 3.17, 14.17], [-6.79, 0.33, 14.34], [-7.67, 2.38, 14.59], [0.0, 5.09, 14.63], [-9.23, 0.96, 15.34], [-8.67, 3.98, 15.46], [-7.67, 5.41, 16.17], [0.0, 2.56, 16.21], [-5.99, 4.61, 16.45], [-6.99, 1.76, 16.63], [-8.35, 5.52, 17.92], [-9.35, 2.68, 18.09], [0.0, 4.72, 18.34], [-7.67, 1.88, 18.38], [-6.68, 3.31, 19.05], [-6.12, 0.75, 19.17], [-10.21, 2.2, 19.9], [-7.69, 4.91, 19.95], [-8.55, 1.4, 20.21], [-9.53, 4.12, 20.44], [-5.87, 2.29, 21.52], [-6.84, 5.02, 21.85], [-7.76, 1.58, 22.14], [-10.18, 4.29, 22.21], [-9.28, 0.19, 22.96], [-8.68, 3.21, 23.15], [-7.44, 4.56, 23.76], [-0.2, 1.74, 23.55], [-5.91, 3.58, 23.7], [-6.89, 0.94, 23.99], [-3.21, 1.85, 46.9], [-3.21, 3.63, 46.6], [-1.5, 4.41, 46.07], [-1.5, 1.03, 46.05], [-1.5, 3.74, 43.91], [-1.5, 1.56, 43.89], [-3.21, 1.0, 43.03], [-3.21, 4.59, 42.94], [-3.21, 1.8, 41.24], [-3.21, 3.77, 41.16], [-1.5, 4.36, 40.29], [-1.5, 0.99, 40.22], [-1.5, 3.77, 38.2], [-1.5, 1.58, 38.13], [-3.21, 0.99, 37.25], [-3.21, 4.59, 37.17], [-3.21, 1.8, 35.48], [-3.21, 3.77, 35.4], [-1.5, 4.36, 34.52], [-1.5, 0.99, 34.45], [-1.5, 3.77, 32.43], [-1.5, 1.58, 32.36], [-3.21, 0.99, 31.49], [-3.21, 4.59, 31.41], [-3.25, 1.81, 29.71], [-3.24, 3.78, 29.61], [-1.53, 4.35, 28.79], [-1.52, 0.96, 28.79], [-1.53, 3.77, 26.66], [-1.5, 1.63, 26.72], [-3.02, 0.91, 25.73], [-3.2, 4.56, 25.56], [-6.61, 1.85, 46.9], [-6.62, 3.63, 46.6], [-4.91, 4.41, 46.07], [-4.91, 1.03, 46.05], [-4.91, 3.74, 43.91], [-4.91, 1.56, 43.89], [-6.62, 1.0, 43.03], [-6.62, 4.59, 42.94], [-6.61, 1.8, 41.24], [-6.61, 3.77, 41.16], [-4.91, 4.36, 40.29], [-4.91, 0.99, 40.22], [-4.91, 3.77, 38.2], [-4.91, 1.58, 38.13], [-6.61, 0.99, 37.25], [-6.61, 4.59, 37.17], [-6.61, 1.8, 35.48], [-6.61, 3.77, 35.4], [-4.91, 4.36, 34.52], [-4.91, 0.99, 34.45], [-4.91, 3.77, 32.43], [-4.91, 1.58, 32.36], [-6.61, 0.99, 31.49], [-6.61, 4.59, 31.41], [-6.55, 1.8, 29.69], [-6.57, 3.78, 29.62], [-4.91, 4.34, 28.64], [-4.88, 0.98, 28.59], [-4.97, 3.78, 26.44], [-4.85, 1.58, 26.38], [-6.69, 0.93, 25.86], [-6.82, 4.6, 25.79], [-10.02, 1.85, 46.9], [-10.03, 3.63, 46.6], [-8.32, 4.41, 46.07], [-8.32, 1.03, 46.05], [-8.32, 3.74, 43.91], [-8.32, 1.56, 43.89], [-10.02, 1.0, 43.03], [-10.03, 4.59, 42.94], [-10.02, 1.8, 41.24], [-10.02, 3.77, 41.16], [-8.32, 4.36, 40.29], [-8.32, 0.99, 40.22], [-8.32, 3.77, 38.2], [-8.32, 1.58, 38.13], [-10.02, 0.99, 37.25], [-10.02, 4.59, 37.17], [-10.02, 1.8, 35.48], [-10.02, 3.77, 35.4], [-8.32, 4.36, 34.52], [-8.32, 0.99, 34.45], [-8.32, 3.77, 32.43], [-8.32, 1.58, 32.36], [-10.02, 0.99, 31.49], [-10.02, 4.59, 31.41], [-10.02, 1.8, 29.73], [-10.05, 3.77, 29.65], [-8.31, 4.36, 28.9], [-8.29, 0.95, 28.8], [-8.38, 3.74, 26.85], [-8.31, 1.62, 26.71], [-10.01, 0.88, 26.19], [-10.01, 4.66, 26.01]], "largest_force_eV_per_A": 0.049}, "run_times": ["structure search with the learned potential PET-MAD and D3 (196 atoms): 539 s on 16 vCPUs (AMD EPYC).", "r²SCAN+rVV10 potentials and edges of a bulk crystal in our DFT code, 2 runs (8 to 10 atoms): 4 to 14 s each on 16 vCPUs (AMD EPYC).", "HSE06 band edges of a bulk crystal in our DFT code, 2 runs (8 to 10 atoms): 20 to 22 s each on 16 vCPUs (AMD EPYC).", "r²SCAN+rVV10 relaxation of a slab in our DFT code, 5 runs (96 to 196 atoms): 127 to 2,888 s each on 16 vCPUs (Intel Xeon).", "r²SCAN+rVV10 single point of a slab in our DFT code, 5 runs (96 to 196 atoms): 46 to 878 s each on 16 vCPUs (Intel Xeon)."]}